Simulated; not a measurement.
{"film": "amorphous InGaZnO₄", "defect": "one H in an oxygen vacancy", "series": "Single H atoms in oxygen vacancies in amorphous InGaZnO₄, from site to site", "method": "Plane-wave PAW DFT in our DFT code, at the one k-point (¼, ¼, ¼) and at the film's own fixed lattice. r²SCAN found the structures, with the middle of a smooth cutoff at 330 eV in the searches and then at 540 eV. HSE06, DD-PBE0 and HISS are single points at those structures, at 510 eV. DD-PBE0 has 1/ε∞ = 0.276 of exact exchange, by the film's calculated ε∞, and HISS is a double range-separated hybrid. An even number of electrons was relaxed without spin, and then tested for a lower magnetic state in r²SCAN, but in the hybrids only at saddles with a narrow gap. \"HSE06, relaxed\" is no single point, but has each structure converged again in HSE06. At each charge DFT relaxed starting structures about the site, and for a full shell that stayed there a learned potential proposed more. The lowest form at the site was taken, which needn't be the lowest in the cell. Where hops were searched, it then settled, step by step, into any lower minimum that it reaches with its electrons kept, either over less than 0.2 eV or, if that minimum is no hop away, by a way no higher than its lowest hop. Values are for the settled form unless they say otherwise. Only forms with the H on metal were searched, and a hydroxyl beside trapped electrons may lie lower. Further electrons count as the defect's if a metal within 4.2 Å of the H has a good share of them, so their trap may be a new bond beside it. Some starts at −1 moved metals or an O by 1 to 3 Å to make room for one, and how fast such a form arises is unknown. The learned potential followed up only the first round of those starts, and only where that gave a new or lower form. A hop moves an O or H by over 1.5 Å to another site, or changes what an H is bonded to. It keeps any trapped electrons at every minimum and saddle on its way, and in r²SCAN has a barrier back of at least 0.15 eV. Its barrier is r²SCAN's highest saddle over the start, with no zero-point energy or correction for images. Where it has several, those within 0.1 eV of that one were tested too, and some lower ones, as where its prefactor is large. Its rate adds the waiting time over any of them that lengthens the wait by a quarter or more in some method. An untested one may still be the slowest. A rate is along that one way, and counts no time in any minimum but the start. A hop's end may fall further. A single hop may be undone, so these aren't the activation energies of diffusion. Climbing-image nudged elastic bands (NEBs) ran towards the likeliest neighbouring minima. A saddle was sought at each hump, and any that converged was relaxed down both sides, until saddles, or NEBs with no hump, joined the two ends, or a few rounds had run. The lowest hops found are given, with each sort of end in turn. Rates are from harmonic transition-state theory with quantum modes and no thermal expansion, times Skodje and Truhlar's tunnelling factor for a parabolic barrier. A prefactor is one saddle's rate divided by exp(−barrier/kT), so it includes the zero-point energy, which the barrier leaves out. Every method's rate has r²SCAN's prefactor, in which any other mode within 15 cm⁻¹ of zero counts as 15. The modes are the whole cell's, at the lower cutoff. Structures and charges are r²SCAN's. In, Ga and Zn count as bonded to O within 2.65, 2.35 and 2.5 Å, and to H within 2.45, 2.2 and 2.25. A bond to O is broken or made if it passes that by 0.15 Å on both sides. Coordinates are in Å from the O, the vacant site, the H or the middle of two H.", "film's_making": "The film is modelled by 8 cubic, periodic and stoichiometric cells of 168 atoms, with no surface and no hydrogen of their own. A learned potential cooled each from a melt, at 10 K/ps from 1,900 to 700 K, at no pressure. r²SCAN relaxed the cells to zero pressure, though a cube keeps a shear stress of about 1 GPa, and aged them: it put a vacancy (neutral, and +2) or a proton at each O, or a hydride beside each metal atom, relaxed, undid that and relaxed again, and kept any form that was over 0.04 eV lower with no O–O or metal–metal bond. A wider search can still find lower ones. A sputtered or ALD film isn't made so, and its structure may differ.", "known_errors": "At 34 sites r²SCAN's search was repeated with twice the effort and another seed. Of their 50 lowest barriers, 37 stayed within 0.05 eV. The rest moved by a median of 24%, and three several-fold, mostly as the defect began in another form. At the full cutoff and with opposite finite differences, 12 hops' r²SCAN prefactors moved by 0.08 of a decade (root mean square; 20%), but the harmonic approximation itself wasn't tested. Converged again in cells eight times as large, in r²SCAN at the lower cutoff, 61 barriers moved by 0.10 eV (root mean square; 12% of their mean), and most where the defect rearranges the film widely. Nine more had saddles whose filled level lay over r²SCAN's conduction edge or within 0.3 eV of it, and at least four of those ionised. Even with their electrons kept at the defect, the nine fell by 25% on average (17% in HSE06 at those structures), and two by over 75%. At the same structures, 31 r²SCAN barriers differed in VASP by 0.05 eV (root mean square; 6%). Against the RPA at the same structures, 36 barriers of defects with H were on average 12% lower in r²SCAN, and 7 to 8% in HSE06 and DD-PBE0, while HISS's scattered by 12%. For 24 of bare vacancies, the root mean square difference was 5% in HSE06 and DD-PBE0, 10% in r²SCAN and 14% in HISS.", "lab_check": "We found no measured barrier or rate that is known to be this defect's, so these values are unchecked. Models of films' anneals and transistors' drift that were built on like calculations have missed their tests against measurements.", "cell": {"atoms": "In24 Ga24 Zn24 O96", "side_Å": 12.75, "film's_density_g/cm³": 5.84}, "site": "cell 6, site 161 (InGa3), an O that was chosen at random, apart from its cell's others", "charges": [{"charge": "+1", "start": {"vacant_O_site_in_the_perfect_film": {"its_metals_(and_how_many_O_each_has)": "Ga at 1.89 Å (4 O), Ga at 1.97 Å (5 O), Ga at 2.22 Å (6 O), In at 2.36 Å (6 O)", "Bader_charge_e": -1.31, "electron's_potential_energy_over_the_mean_at_O_eV": -0.39}, "hydrogen_is": "H on metal", "hydrogen": [{"nearest_O_Å": 2.746, "its_metals": "Ga at 1.58 Å (3 O)", "Bader_charge_e": -0.44}]}, "search": "36 relaxations at neighbouring places, 22 NEBs and 27 saddles", "ionising": "It can give electrons to the conduction band, as it becomes a hydroxyl. In r²SCAN the lowest such way found has its top 1.35 eV over the start. That is only an upper bound, and has no rate, since the band lies well over its true edge at this k-point.", "hops": [{"hop": "from H on metal to a hydroxyl", "saddles_on_the_way": 1, "H_moves_Å": [2.24], "film's_change": {"furthest_move": "Ga by 0.25 Å"}, "saddle": {"its_unstable_mode_moves_most": "H", "hydrogen": [{"nearest_O_Å": 1.359, "next_O_Å": 2.79, "between_those_O_Å": 2.89, "nearest_O's_metals": "In at 2.10 Å (6 O), In at 2.14 Å (5 O), In at 2.56 Å (6 O)", "its_metals": "Ga at 1.82 Å (3 O)", "Bader_charge_e": 0.07}], "atoms_within_3.5_Å_of_the_moving_H_xyz": "H 0.00 0.00 0.00; O 1.18 0.62 -0.26; Ga -1.66 -0.54 0.53; In 2.08 -0.86 0.98; In 1.35 0.32 -2.33; O 0.90 0.38 2.61; O -2.72 0.75 -0.39; O -1.97 -0.19 2.35; O -0.60 1.30 -2.78; O 1.02 -1.83 -2.52; O 1.96 -2.64 -0.10; Ga -2.19 1.67 -1.87; Ga 0.45 -3.21 -1.13; Ga 1.05 2.23 2.48", "imaginary_wavenumber_cm⁻¹": 1312}, "end": {"hydrogen_is": "a hydroxyl", "hydrogen": [{"nearest_O_Å": 0.972, "next_O_Å": 2.71, "between_those_O_Å": 2.96, "nearest_O's_metals": "In at 2.15 Å (6 O), In at 2.26 Å (5 O), In at 2.41 Å (6 O)", "Bader_charge_e": 0.56}], "trapped_electrons": {"of_the_highest_filled_level": "Ga with 3 O has 29% (and gains 0.85 e), In with 5 O has 5% (and gains 0.14 e)", "closest_of_those_metals": "Ga–In at 3.59 Å, against 3.75 in the perfect film"}}, "end_over_the_start_eV": {"r²SCAN": 0.54, "HSE06": 0.56, "DD-PBE0": 0.62, "HISS": 0.86, "HSE06, relaxed": 0.55}, "barrier_eV": {"r²SCAN": 1.1, "HSE06": 1.18, "DD-PBE0": 1.24, "HISS": 1.46, "HSE06, relaxed": 1.18}, "barrier's_range_across_methods": {"eV": 0.36, "percent_of_their_mean": 29}, "zero-point_change_eV": -0.09, "rates": {"100 °C": {"prefactor_THz": 980.0, "log10_of_the_rate_per_second": {"r²SCAN": 0.2, "HSE06": -1.0, "DD-PBE0": -1.7, "HISS": -4.7, "HSE06, relaxed": -0.9}, "range_in_decades": 4.9, "H's_rate_over_D's": 4.5}, "250 °C": {"prefactor_THz": 260.0, "log10_of_the_rate_per_second": {"r²SCAN": 3.8, "HSE06": 3.0, "DD-PBE0": 2.5, "HISS": 0.4, "HSE06, relaxed": 3.1}, "range_in_decades": 3.5, "H's_rate_over_D's": 2.4}, "400 °C": {"prefactor_THz": 160.0, "log10_of_the_rate_per_second": {"r²SCAN": 6.0, "HSE06": 5.3, "DD-PBE0": 4.9, "HISS": 3.3, "HSE06, relaxed": 5.4}, "range_in_decades": 2.7, "H's_rate_over_D's": 1.9}}}, {"hop": "from H on metal to a hydroxyl", "saddles_on_the_way": 2, "H_moves_Å": [2.08], "film's_change": {"furthest_move": "Zn by 0.89 Å", "move_over_0.5_Å": "3 Zn and 4 O", "bonds_broken": "1 In–O, 2 Ga–O and 4 Zn–O", "bonds_made": "3 In–O, 1 Ga–O and 1 Zn–O"}, "saddle": {"its_unstable_mode_moves_most": "H", "hydrogen": [{"nearest_O_Å": 1.31, "next_O_Å": 2.51, "between_those_O_Å": 2.9, "nearest_O's_metals": "Ga at 1.87 Å (4 O), Zn at 2.10 Å (4 O), Ga at 2.11 Å (5 O)", "its_metals": "Ga at 1.83 Å (3 O)", "Bader_charge_e": 0.11}], "atoms_within_3.5_Å_of_the_moving_H_xyz": "H 0.00 0.00 0.00; O -0.21 -0.93 -0.90; Ga -0.76 0.95 1.38; Ga -2.04 -0.99 -0.54; Ga 1.64 -1.68 -0.21; O -2.15 -0.47 1.20; O 2.19 -0.39 -1.67; O 0.76 -2.48 1.25; O -1.71 2.33 0.47; Zn 0.64 -0.74 -2.81; In 2.38 1.78 -1.43; O 3.08 -1.03 0.84; O -3.05 0.29 -1.37; O 0.43 2.80 -1.94; O 2.54 2.28 0.57", "imaginary_wavenumber_cm⁻¹": 1350}, "end": {"hydrogen_is": "a hydroxyl", "hydrogen": [{"nearest_O_Å": 0.979, "next_O_Å": 2.43, "between_those_O_Å": 2.67, "nearest_O's_metals": "Ga at 1.85 Å (4 O), Zn at 2.09 Å (4 O)", "Bader_charge_e": 0.51}], "trapped_electrons": {"of_the_highest_filled_level": "Ga with 3 O has 22% (and gains 0.67 e)"}}, "end_over_the_start_eV": {"r²SCAN": 1.09, "HSE06": 1.25, "DD-PBE0": 1.36, "HISS": 1.58, "HSE06, relaxed": 1.21}, "barrier_eV": {"r²SCAN": 1.55, "HSE06": 1.71, "DD-PBE0": 1.75, "HISS": 1.92, "HSE06, relaxed": 1.7}, "barrier's_range_across_methods": {"eV": 0.36, "percent_of_their_mean": 21}, "zero-point_change_eV": -0.07, "rates": {"100 °C": {"prefactor_THz": 6000.0, "log10_of_the_rate_per_second": {"r²SCAN": -5.2, "HSE06": -7.3, "DD-PBE0": -7.9, "HISS": -10.1, "HSE06, relaxed": -7.2}, "range_in_decades": 4.9, "H's_rate_over_D's": 4.3}, "250 °C": {"prefactor_THz": 1900.0, "log10_of_the_rate_per_second": {"r²SCAN": 0.3, "HSE06": -1.2, "DD-PBE0": -1.6, "HISS": -3.2, "HSE06, relaxed": -1.1}, "range_in_decades": 3.5, "H's_rate_over_D's": 2.3}, "400 °C": {"prefactor_THz": 1300.0, "log10_of_the_rate_per_second": {"r²SCAN": 3.5, "HSE06": 2.3, "DD-PBE0": 2.0, "HISS": 0.8, "HSE06, relaxed": 2.4}, "range_in_decades": 2.7, "H's_rate_over_D's": 1.9}}, "notes": ["At the end, in r²SCAN and HSE06, the highest filled level lies over the conduction edge or within 0.3 eV of it, so in a larger cell the band may take its electrons.", "Its prefactor is unusually large, as the modes are much softer at the saddle. The harmonic rate may be too high, or another of its saddles may limit it."]}, {"hop": "H moves among the metals", "saddles_on_the_way": 1, "H_moves_Å": [2.42], "film's_change": {"furthest_move": "Ga by 1.35 Å", "move_over_0.5_Å": "1 Ga, 4 O, 2 Zn and 1 In", "bonds_broken": "1 In–O, 1 Ga–O and 3 Zn–O", "bonds_made": "2 In–O, 2 Ga–O and 2 Zn–O"}, "saddle": {"its_unstable_mode_moves_most": "Ga", "hydrogen": [{"nearest_O_Å": 2.565, "its_metals": "Zn at 1.69 Å (3 O)", "Bader_charge_e": -0.47}], "atoms_within_3.5_Å_of_the_moving_H_xyz": "H 0.00 0.00 0.00; Zn 0.50 -0.58 -1.51; Ga -1.54 -1.58 0.05; Ga -1.04 0.59 2.12; O 0.02 -2.55 0.22; O -2.52 -0.28 -0.81; O 2.38 -0.86 -0.88; O -1.45 2.01 1.14; O -1.85 -0.99 1.80; O 0.88 2.38 -1.18; Ga -0.72 2.77 -0.36; Ga 1.99 -2.29 0.53; O -0.19 0.51 -3.04; In 2.77 1.31 -0.68; Zn -2.20 0.81 -2.39; O 0.14 -2.06 -2.67", "imaginary_wavenumber_cm⁻¹": 70}, "end": {"hydrogen_is": "H on metal", "hydrogen": [{"nearest_O_Å": 2.468, "its_metals": "Zn at 1.64 Å (3 O), Ga at 1.85 Å (4 O)", "Bader_charge_e": -0.45}]}, "end_over_the_start_eV": {"r²SCAN": 1.7, "HSE06": 1.8, "DD-PBE0": 1.81, "HISS": 1.93, "HSE06, relaxed": 1.8}, "barrier_eV": {"r²SCAN": 1.96, "HSE06": 2.05, "DD-PBE0": 2.06, "HISS": 2.2, "HSE06, relaxed": 2.04}, "barrier's_range_across_methods": {"eV": 0.24, "percent_of_their_mean": 12}, "zero-point_change_eV": -0.05, "rates": {"100 °C": {"prefactor_THz": 43.0, "log10_of_the_rate_per_second": {"r²SCAN": -12.8, "HSE06": -14.0, "DD-PBE0": -14.2, "HISS": -16.1, "HSE06, relaxed": -13.9}, "range_in_decades": 3.3, "H's_rate_over_D's": 1.3}, "250 °C": {"prefactor_THz": 32.0, "log10_of_the_rate_per_second": {"r²SCAN": -5.3, "HSE06": -6.2, "DD-PBE0": -6.3, "HISS": -7.7, "HSE06, relaxed": -6.2}, "range_in_decades": 2.3, "H's_rate_over_D's": 1.2}, "400 °C": {"prefactor_THz": 28.0, "log10_of_the_rate_per_second": {"r²SCAN": -1.2, "HSE06": -1.9, "DD-PBE0": -2.0, "HISS": -3.0, "HSE06, relaxed": -1.8}, "range_in_decades": 1.8, "H's_rate_over_D's": 1.1}}}]}], "note_on_the_runs": "A run of rough relaxations has up to four, with the time of all and the steps of the longest.", "run_times": ["rough r²SCAN relaxations of a search, in our DFT code, 9 runs (168 atoms): 293 to 553 s each on 8 vCPUs (AMD EPYC, Intel Xeon).", "rough r²SCAN bands, with their saddles and descents, in our DFT code, 22 runs (168 atoms): 404 to 1,734 s each on 8 vCPUs (AMD EPYC).", "r²SCAN saddle search and single point, in our DFT code, 4 runs (168 atoms): 242 to 835 s each on 8 vCPUs (AMD EPYC).", "single points in HSE06, DD-PBE0, HISS, with the search for lower states, in our DFT code, 6 runs (168 atoms): 37 to 95 s each on one H200.", "HSE06 saddle search and single point, in our DFT code, 3 runs (168 atoms): 29 to 35 s each on one H200.", "r²SCAN relaxation and single point, in our DFT code, 3 runs (168 atoms): 225 to 436 s each on 8 vCPUs (AMD EPYC).", "HSE06 relaxation and single point, in our DFT code, 3 runs (168 atoms): 21 to 22 s each on one H200.", "the whole cell's rough r²SCAN force constants, by finite differences, in our DFT code, 4 runs (168 atoms): 189 to 218 s each on one H200."]}